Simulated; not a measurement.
{"formula": "ScTiCo4Al2", "space_group": "P4/mmm", "property": "altermagnetism and spin splitting", "method": {"name": "r²SCAN", "program": "dft", "known_error": "Its classing of a given order agreed with a second analysis for all 137 antiferromagnets in our tests, so it is as sure as the calculated order and structure."}, "notes": ["The remaining notes are on the crystal's structure and ground state.", "r²SCAN can give a metal moments that are too large, or that the real one lacks, and can choose the wrong order."], "caution": "The crystal's structure or ground state is in some doubt; see the notes after the results.", "values": {"is_altermagnet": false, "largest_spin_moment_within_a_sphere_μB": 0.98, "best_other_order_less_best_altermagnet_meV_per_magnetic_atom": -54}, "structure": {"cell": {"a": 4.145, "c": 5.949}, "sites": [["Sc", "1a", 0, 0, 0], ["Ti", "1d", 0.5, 0.5, 0.5], ["Co", "4i", 0, 0.5, 0.2609], ["Al", "1b", 0, 0, 0.5], ["Al", "1c", 0.5, 0.5, 0]], "relaxed_in": "r²SCAN", "starting_structure": "a guess, made by putting other elements into another crystal's structure, and relaxing or resizing it with learned potentials"}, "ground_state": {"method": "r²SCAN", "program": "dft", "energy_above_hull_meV_per_atom": 0, "magnetic_order": "antiferromagnetic"}, "notes_on_the_results": {"notes": ["In the calculated order, spins are parallel out to 2.84 Å, and opposed in half of the Co–Co pairs at 2.93 Å and in none at 3.10 Å. The real crystal's pattern can be another.", "It isn't an altermagnet, since a translation takes one spin's atoms to the other's, which makes the two spins' bands the same at every k-point. Of the orders that were searched, the best altermagnet lies 54 meV per Co higher. That compares the best order of each sort on the structure and k-points of the search's rougher runs, and so leaves out what each gains by relaxing.", "The remaining notes are on the crystal's structure and ground state.", "In its magnetic order, a distortion strains the crystal by up to 1.1%, which is averaged out in the structure that is given."]}}